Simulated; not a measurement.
{"formula": "PS", "space_group": "P2_1/c", "property": "effective masses", "method": {"name": "r²SCAN+rVV10 without spin–orbit coupling or phonons, as the bare bands' conductivity masses, averaged over each edge's carriers at 300 K", "program": "The DFT code and BoltzTraP2 26.3.1", "known_error": "In our tests against HSE06 with spin–orbit coupling, r²SCAN's mean masses were 8% off for the electrons of 12 semiconductors and 13% off for the holes of nine, which were mostly too light."}, "notes": ["A carrier's mass is the harmonic mean over directions.", "The distance to the next band is the least at one k-point, among the states within 0.1 eV of the edge.", "Coordinates of k are in the reciprocal axes of the conventional cell.", "The remaining notes are on the crystal's structure and ground state.", "The gap in r²SCAN+rVV10 is typically 20 to 30% too narrow, by our tests."], "values": {"electron_mass_mₑ": 1.2, "electron_masses_by_direction_mₑ": {"along b": 0.66, "at 2° from the normal to the ab plane": 1.3, "at 2° from a": 4.3}, "electron_density_of_states_mass_mₑ": 2.6, "effective_density_of_conduction_states_at_300_K_per_cm3": 1e+20, "conduction_bottom_at": "near k = (0.47, 0.29, 0.01)", "distance_to_the_next_conduction_band_eV": 0.03, "hole_mass_mₑ": 1.3, "hole_masses_by_direction_mₑ": {"along b": 0.79, "normal to the bc plane": 1.4, "along c": 3.7}, "hole_density_of_states_mass_mₑ": 1.4, "effective_density_of_valence_states_at_300_K_per_cm3": 4.1e+19, "valence_top_at": "Γ", "distance_to_the_next_valence_band_eV": 0.11}, "structure": {"cell": {"a": 10.85, "b": 7.05, "c": 11.09, "beta": 115.17}, "sites": [["P", "4e", 0.1695, 0.1983, 0.2424], ["P", "4e", 0.1734, 0.6307, 0.2985], ["P", "4e", 0.2672, 0.0014, 0.154], ["P", "4e", 0.3303, 0.6817, 0.9428], ["S", "4e", 0.1158, 0.714, 0.6176], ["S", "4e", 0.2032, 0.056, 0.4238], ["S", "4e", 0.3165, 0.0785, 0.7997], ["S", "4e", 0.432, 0.6038, 0.8246]], "relaxed_in": "r²SCAN+rVV10", "starting_structure": "a guess, made by putting other elements into another crystal's structure, and relaxing or resizing it with learned potentials"}, "ground_state": {"method": "r²SCAN+rVV10", "program": "dft", "energy_above_hull_meV_per_atom": 0, "magnetic_order": "none"}, "run_times": {"this_property": ["r²SCAN+rVV10 single point with band energies, 7 runs (32 atoms, 18 k-points): from 8 s (bands at 1 k-point) to 56 s (bands at 320 k-points) on 16 vCPUs (AMD EPYC), summing to 4.0 min.", "BoltzTraP2, band interpolation and Boltzmann transport (32 atoms, 10 bands, 444 irreducible k-points): 10 s on 4 vCPUs (Intel Xeon).", "Together these used 65 vCPU-minutes."]}}